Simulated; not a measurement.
{"material": "Pmc2₁ InGaN₂(010) [wurtzite (10-10)] on P6₃mc ZnO(10-10)", "family": "junctions of semiconductors and insulators", "design": {"substrate": "ZnO", "film": "InGaN2", "fit": 1}, "method": "One abrupt interface between two stoichiometric slabs in vacuum, at 0 K, with the film strained to the substrate. Indices are on the axes of each space group's standard setting. Each crystal was relaxed beforehand in r²SCAN+rVV10 in VASP. The learned potential PET-MAD ranked its faces and endings, and with D3 chose the arrangement, and but for magnetic metals and some other magnets set the film's thinning and inner displacements and each slab's far face, which DFT holds as they are. r²SCAN+rVV10 in our DFT code (PAW, 480 eV, dipole correction) relaxed up to 6 Å on each side of the interface, and the same atoms of each slab alone, for up to three pairs of endings. The values are those of the pair with the highest work of separation less the cost of its two cuts, which is the potential's less what the bare slabs gain in DFT. Band edges are those of the unstrained bulk crystals in HSE06, plus any spin–orbit shift from r²SCAN in VASP, lined up by the atoms' potentials in each slab's middle, and followed to the interface along any field there.", "check_against_measurements": {"summary": "The valence offsets were compared with published measurements on 103 pairs, whatever face was measured, and the conduction offsets on 40, many of them derived from measured gaps. They were 0.91 and 0.93 eV off (root mean square). Half of the valence offsets were within 0.38 eV, but 19 missed by over 1 eV, and the worst by 3.9 eV. Sorted afterwards, those with a face that is said to be made neutral by a partly filled plane, or with a warning of a field, did no better than predicting no change, and those with a gap of over 6 eV were about 1.2 eV off. The work and the dipole are unchecked. About a fifth of the library was added after this comparison: most of its magnets, ordered alloys and semimetals, every crystal of over 24 atoms, and those with Pr, Nd or a noble gas.", "properties": {"valence offset": {"bar": "missed, with a mean error in a change of 0.92 eV, against a bar of 0.35 and 1.76 for predicting no change", "least_change_taken_as_resolved": "0.95 eV"}, "conduction offset": {"bar": "missed, with a mean error in a change of 0.70 eV, against a bar of 0.35 and 1.42 for predicting no change", "least_change_taken_as_resolved": "0.95 eV"}}}, "warnings": ["Under this face, InGaN₂'s ordered cell has planes with unlike shares of In and Ga, where a random alloy's are alike. So its bare levels and the values belong to this ordering and ending, and needn't be the alloy's.", "InGaN₂ is a small ordered cell, which stands for a crystal whose mixed atoms are usually disordered. Its gap and band edges may differ from a random one's by a few tenths of an eV.", "Nothing tests how far the two crystals would react in time, or whether this interface could be grown. Other faces, endings or oxygen contents can give very different values."], "substrate": {"formula": "ZnO", "space_group": "P6_3mc", "lattice_lengths_A": [3.232, 3.232, 5.202], "face": "(10-10)", "cells_in_the_ending": 1, "outer_planes_before_relaxing": "ZnO, ZnO at 0.9 Å, ZnO at 2.8 Å", "on_the_relaxed_bare_face": "each element's outermost atom lies at a depth of 0.0 Å for O and 0.3 Å for Zn", "hse06_gap_eV": 2.52, "r2scan_rvv10_gap_without_spin_orbit_coupling_eV": 1.19, "spin_orbit_coupling_included": true, "bare_ionisation_energy_eV": 7.08, "bare_electron_affinity_eV": 4.56}, "film": {"formula": "InGaN2", "space_group": "Pmc2_1", "lattice_lengths_A": [3.341, 5.848, 5.45], "face": "(010)", "cells_in_the_ending": 1, "outer_planes_before_relaxing": "InN, GaN at 1.0 Å, GaN at 2.8 Å", "on_the_relaxed_bare_face": "each element's outermost atom lies at a depth of 0.0 Å for N, 0.1 Å for In and 0.9 Å for Ga", "note": "The lattice lengths are the unstrained crystal's, and the bare levels the strained film's.", "hse06_gap_eV": 1.59, "r2scan_rvv10_gap_without_spin_orbit_coupling_eV": 0.82, "spin_orbit_coupling_included": true, "bare_ionisation_energy_eV": 5.65, "bare_electron_affinity_eV": 4.06}, "fit": "1 cell of InGaN₂(010) on 1 of ZnO(10-10), with [100] along [1-210], in 16.8 Å² and 64 atoms; the film is strained by −3.3% and −4.5% in the plane and +3.3% along its normal", "values": {"valence_offset_eV": 1.02, "conduction_offset_eV": 0.09, "work_of_separation_J_per_m2": 3.22, "shortest_distance_across_A": 1.97, "interface_dipole_eV": -0.41, "alignment": "between types I and II, as the two conduction edges are nearly level"}, "standard_errors": {"work_of_separation_J_per_m2": 0.07, "valence_offset_eV": 0.05, "conduction_offset_eV": 0.05, "interface_dipole_eV": 0.48, "shortest_distance_across_A": 0.02}, "definitions": {"valence_offset_eV": "The film's valence edge less the substrate's.", "conduction_offset_eV": "The film's conduction edge less the substrate's.", "work_of_separation_J_per_m2": "The energy to part the interface into two relaxed slabs, with the film still strained.", "shortest_distance_across_A": "The shortest distance between an atom of the substrate and one of the film.", "interface_dipole_eV": "How far joining raises the film's levels against the substrate's, from where a common vacuum level puts them.", "standard_errors": "Rough allowances for tied endings, a field in a slab, charge in r²SCAN's bands or a semimetal's gap on the k-mesh. They aren't statistical, and leave out the method's own error."}, "search": ["the learned potential PET-MAD, with D3's dispersion, relaxed 32 placings of 2 pairs of endings, and has a work of separation of 3.17 J/m² for this one", "ZnO ends, before relaxing and in one cell of its face, in ZnO, ZnO at 0.9 Å, ZnO at 2.8 Å", "InGaN₂ ends, before relaxing and in one cell of its face, in InN, GaN at 1.0 Å, GaN at 2.8 Å", "InGaN₂'s indices are on its ordered cell's axes, and its (010) is the (10-10) face of its parent wurtzite"], "other_endings": ["in the same DFT with InGaN₂ ending in GaN, InN at 1.0 Å, which ranks 0.05 J/m² behind: valence offset +0.92 eV, conduction offset −0.01 eV, dipole +0.56 eV and work of separation 3.36 J/m², with a bare ionisation energy of 6.72 eV for InGaN₂ and Ga–O nearest across (its joined cell's furthest atom, of O, moved 0.07 Å)", "another pair of endings ties with the first, in this ranking or in the potential's alone, so its values could have come first"], "bonding": "shortest distance across 1.97 Å (N–Zn, the film's atom first); contacts within 1.17 times their covalent radii and 0.7 Å of both atoms' shortest: N–Zn 5.9 per nm² at 1.97 Å, In–O 5.9 per nm² at 2.12 Å", "structure": {"cell_A": [[3.232, 0.0, 0.0], [0.0, 5.202, 0.0], [0.0, 0.0, 57.6]], "symbols": "Zn O Zn O Zn O Zn O Zn O Zn O Zn O Zn O Zn O Zn O Zn O Zn O Zn O Zn O Zn O Zn O In N Ga N N Ga N In In N Ga N N Ga N In In N Ga N N Ga N In In N Ga N N Ga N In", "substrate_atoms": 32, "positions_from_the_learned_potential_A": [[1.61, 5.03, 6.87], [1.61, 3.22, 6.55], [3.23, 2.61, 7.35], [3.23, 0.64, 7.48], [3.23, 5.19, 9.38], [3.23, 3.23, 9.31], [1.62, 2.62, 10.22], [1.61, 0.64, 10.26], [1.62, 0.0, 12.11], [1.62, 3.23, 12.11], [3.23, 2.6, 13.04], [3.23, 0.63, 13.04], [3.23, 0.0, 14.91], [3.23, 3.23, 14.91], [1.62, 2.6, 15.84], [1.62, 0.63, 15.84], [1.62, 0.0, 17.71], [1.62, 3.23, 17.71], [3.23, 2.6, 18.64], [3.23, 0.63, 18.64], [3.23, 0.0, 20.51], [3.23, 3.23, 20.51], [1.62, 2.6, 21.44], [1.62, 0.63, 21.44], [1.62, 5.19, 23.29], [1.62, 3.22, 23.31], [0.0, 2.59, 24.24], [0.0, 0.62, 24.22], [0.0, 5.17, 26.05], [0.0, 3.2, 26.11], [1.62, 2.63, 27.11], [1.62, 0.61, 27.0], [1.63, 2.51, 50.87], [1.63, 0.47, 51.05], [0.02, 0.05, 50.09], [0.01, 3.35, 49.87], [0.01, 0.74, 48.25], [0.01, 2.63, 48.06], [1.63, 3.13, 47.12], [1.63, 0.07, 47.08], [1.62, 2.66, 45.03], [1.63, 0.52, 44.97], [0.01, 0.04, 43.99], [0.01, 3.34, 43.86], [0.01, 0.74, 42.2], [0.01, 2.64, 42.08], [1.62, 3.12, 41.09], [1.63, 0.06, 41.03], [1.62, 2.66, 38.99], [1.63, 0.52, 38.93], [0.01, 0.04, 37.95], [0.01, 3.34, 37.82], [0.01, 0.74, 36.16], [0.01, 2.64, 36.04], [1.62, 3.12, 35.05], [1.63, 0.06, 34.99], [1.63, 2.67, 32.95], [1.62, 0.53, 32.91], [0.01, 0.04, 31.93], [0.01, 3.34, 31.79], [0.01, 0.74, 30.15], [0.01, 2.64, 29.99], [1.62, 3.11, 29.02], [1.62, 0.02, 29.04]], "relaxed_positions_A": [[1.61, 5.03, 6.87], [1.61, 3.22, 6.55], [3.23, 2.61, 7.35], [3.23, 0.64, 7.48], [3.23, 5.19, 9.38], [3.23, 3.23, 9.31], [1.62, 2.62, 10.22], [1.61, 0.64, 10.26], [1.62, 0.0, 12.11], [1.62, 3.23, 12.11], [3.23, 2.6, 13.04], [3.23, 0.63, 13.04], [3.23, 0.0, 14.91], [3.23, 3.23, 14.91], [1.62, 2.6, 15.84], [1.62, 0.63, 15.84], [1.62, 0.0, 17.71], [1.62, 3.23, 17.71], [3.23, 2.6, 18.64], [3.23, 0.63, 18.64], [3.23, 0.0, 20.51], [3.23, 3.23, 20.51], [1.62, 2.6, 21.44], [1.62, 0.63, 21.44], [1.62, 5.19, 23.29], [1.62, 3.22, 23.31], [0.0, 2.59, 24.24], [0.0, 0.62, 24.22], [0.0, 5.18, 26.06], [0.0, 3.21, 26.1], [1.62, 2.64, 27.11], [1.62, 0.62, 27.0], [1.63, 2.51, 50.88], [1.63, 0.47, 51.06], [0.01, 0.05, 50.1], [0.01, 3.36, 49.88], [0.01, 0.74, 48.26], [0.01, 2.63, 48.07], [1.63, 3.14, 47.13], [1.63, 0.08, 47.09], [1.62, 2.67, 45.04], [1.62, 0.53, 44.98], [0.01, 0.05, 44.0], [0.01, 3.34, 43.87], [0.01, 0.74, 42.21], [0.01, 2.65, 42.09], [1.62, 3.13, 41.1], [1.62, 0.07, 41.04], [1.62, 2.67, 39.0], [1.62, 0.53, 38.94], [0.01, 0.05, 37.96], [0.01, 3.34, 37.83], [0.01, 0.74, 36.17], [0.01, 2.65, 36.05], [1.62, 3.13, 35.06], [1.62, 0.07, 35.0], [1.62, 2.67, 32.96], [1.62, 0.53, 32.91], [0.01, 0.04, 31.94], [0.01, 3.34, 31.79], [0.01, 0.74, 30.15], [0.01, 2.65, 30.0], [1.62, 3.11, 29.02], [1.62, 0.02, 29.04]], "largest_force_eV_per_A": 0.036}, "run_times": ["structure search with the learned potential PET-MAD and D3 (64 atoms): 110 s on 16 vCPUs (AMD EPYC).", "r²SCAN+rVV10 potentials and edges of a bulk crystal in our DFT code, 2 runs (4 to 8 atoms): 4 s each on 16 vCPUs (AMD EPYC).", "HSE06 band edges of a bulk crystal in our DFT code, 2 runs (4 to 8 atoms): 13 to 22 s each on 16 vCPUs (AMD EPYC, Intel Xeon).", "r²SCAN+rVV10 relaxation of a slab in our DFT code, 5 runs (32 to 64 atoms): 24 to 96 s each on 16 vCPUs (AMD EPYC).", "r²SCAN+rVV10 single point of a slab in our DFT code, 5 runs (32 to 64 atoms): 14 to 67 s each on 16 vCPUs (AMD EPYC)."]}